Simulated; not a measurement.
{"series": "Adsorption of the compounds M(NMe2)4 on Si(100)-(2×1), with one Cl on each dimer atom", "what_changes": "the central atom M", "about": "These values are gathered from the members' own records, and the series may have further members that aren't given here. A pair of members is compared in the methods that have both. The methods disagree on it if two put it in opposite orders, each by more than any stated margin, and it's otherwise too close to tell if one is within that margin. Signs are counted likewise. A percentage is null where the mean size is within the margin. Agreement between methods doesn't show that they're right.", "quantities": [{"quantity": "adsorption energy, in eV", "methods_and_checks": ["Plane-wave PAW DFT, with one adsorbate in a periodic slab's cell. A learned potential proposed the poses, r²SCAN+rVV10 relaxed the best, and the other functionals took its lowest structure, which they relaxed again on metals and left as it was elsewhere, so another form may be lower in them. Each value is for the lowest structure found in which the adsorbate stays whole, counted from the clean slab and the free adsorbate, and is negative for binding. A member that reacted in every start, or in effect in its lowest structure, is missing. Reactions weren't searched for and no barrier was calculated, so a member with no remark on a lower product may be only metastable too. Members can also differ in their cell, as each one's coverage shows, and unlike surfaces in their slab's thickness and in how fully they're ended."], "members": [{"member": "Ti(NMe2)4", "note": "0.8 per nm²; no bond to the surface; its class is unchecked against measurements; its own record has a doubt", "r²SCAN+rVV10": -0.6, "rev-vdW-DF2": -0.54, "RPBE-D3": -0.54, "HSE06-D3": -0.64}, {"member": "Zr(NMe2)4", "note": "0.8 per nm²; no bond to the surface; the search also met a lower product of a reaction, at -0.84 eV in r²SCAN+rVV10; its class is unchecked against measurements; its own record has a doubt", "r²SCAN+rVV10": -0.63, "rev-vdW-DF2": -0.56, "RPBE-D3": -0.57, "HSE06-D3": -0.67}, {"member": "Mo(NMe2)4", "note": "0.8 per nm²; no bond to the surface; its class is unchecked against measurements; its own record has a doubt", "r²SCAN+rVV10": -1.09, "rev-vdW-DF2": -1.02, "RPBE-D3": -1.01, "HSE06-D3": -0.87}, {"member": "Sn(NMe2)4", "note": "0.8 per nm²; no bond to the surface; the search also met a lower product of a reaction, at -0.74 eV in r²SCAN+rVV10; its class is unchecked against measurements; its own record has a doubt", "r²SCAN+rVV10": -0.58, "rev-vdW-DF2": -0.54, "RPBE-D3": -0.54, "HSE06-D3": -0.62}], "agreement": {"margin": 0.05, "all methods": {"on_each_member's_sign": {"agree": 4, "disagree": 0}, "on_each_pair's_order": {"agree": 3, "disagree": 0, "too_close_to_tell": 3}}, "rev-vdW-DF2 against r²SCAN+rVV10": {"on_each_member's_sign": {"agree": 4, "disagree": 0}, "on_each_pair's_order": {"agree": 3, "disagree": 0, "too_close_to_tell": 3}, "mean_difference": 0.06, "mean_absolute_difference_as_percent_of_the_mean_size": 8.3, "mean_absolute_difference_in_changes_between_members_as_percent_of_their_mean_size": 6.4}, "RPBE-D3 against r²SCAN+rVV10": {"on_each_member's_sign": {"agree": 4, "disagree": 0}, "on_each_pair's_order": {"agree": 3, "disagree": 0, "too_close_to_tell": 3}, "mean_difference": 0.06, "mean_absolute_difference_as_percent_of_the_mean_size": 8.3, "mean_absolute_difference_in_changes_between_members_as_percent_of_their_mean_size": 7.7}, "HSE06-D3 against r²SCAN+rVV10": {"on_each_member's_sign": {"agree": 4, "disagree": 0}, "on_each_pair's_order": {"agree": 3, "disagree": 0, "too_close_to_tell": 3}, "mean_difference": 0.025, "mean_absolute_difference_as_percent_of_the_mean_size": 11.7, "mean_absolute_difference_in_changes_between_members_as_percent_of_their_mean_size": 50.0}}}]}